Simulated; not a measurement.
{"formula": "SrRh2Si9", "space_group": "C2/c", "property": "orbital make-up of the electronic states", "method": {"name": "r²SCAN, with Löwdin's projections of the states", "program": "our DFT code", "known_error": "In our tests on 61 crystals, our DFT code and VASP agreed within 0.05 eV on a centre and 1 point on a share nine times in ten, but another choice of orbitals often changes a share by 10 to 60% of itself, and typically moves a centre by 0.1 eV, or by 0.3 for an early metal's d and 0.7 for a metal's p."}, "notes": ["Our DFT code projects the states on free atoms' orbitals, made orthogonal by Löwdin's method, and our own script averages over energy, so counts and shares are approximate.", "A shell's centre is the mean energy of the middle 80% of its filled states, over all its element's atoms, and its marks are the means around their 10% and 90% points. Its count includes its share of the bonds, so a formally empty shell has one too.", "Energies are from the valence-band top, and states are counted down to −12 eV, or −17 for Si 3p. A shell may have gaps between its marks, so its centre is a mean and needn't be a level. Weight in a distant band can pull a mark far out, and the centre too.", "The shares of the highest filled and the lowest empty state are means over any states that are degenerate with them. Those within 0.3 eV can differ, since a flatter band nearby can outweigh that state.", "The rest of the states lies in shells that aren't named, such as most elements' outer s, or in no orbital, as between the atoms. Most metals' empty p shells aren't projected on, so their neighbours' counts and shares take in part of that weight.", "The empty d shell of Sr is projected on for the shares, and not for the counts.", "The d shell of Sr is wide enough to take in part of the neighbours' states, so its weight in the filled states can be too high.", "The remaining notes are on the crystal's structure and ground state.", "In an intermetallic compound, boride, carbide or silicide of a transition metal, the gap in r²SCAN can be too wide as well as too narrow."], "values": {"filled_shells": {"Rh 4d": {"electrons_per_atom": 8.4, "centre_eV": -3.51, "lower_mark_eV": -6.0, "upper_mark_eV": -1.6}, "Si 3p": {"electrons_per_atom": 2.8, "centre_eV": -3.99, "lower_mark_eV": -9.1, "upper_mark_eV": -0.9}}, "shares_within_0.3_eV_of_the_valence_band_top_percent": {"Si 3p": 63, "Rh 4d": 15, "Sr 4d": 4, "the rest": 17}, "shares_within_0.3_eV_of_the_conduction_band_bottom_percent": {"Si 3p": 35, "Rh 4d": 34, "Sr 4d": 3, "the rest": 27}, "shares_of_the_highest_filled_state_percent": {"Si 3p": 59, "Rh 4d": 17, "Sr 4d": 1, "the rest": 23}, "shares_of_the_lowest_empty_state_percent": {"Rh 4d": 39, "Si 3p": 35, "Sr 4d": 3, "the rest": 23}}, "structure": {"cell": {"a": 6.191, "b": 21.355, "c": 6.213, "beta": 90.38}, "sites": [["Sr", "4e", 0, 0.183, 0.25], ["Rh", "4e", 0, 0.5693, 0.25], ["Rh", "4e", 0, 0.9322, 0.25], ["Si", "4e", 0, 0.7505, 0.25], ["Si", "8f", -0.0015, 0.3396, 0.9746], ["Si", "8f", 0.1274, 0.0441, 0.1117], ["Si", "8f", 0.128, 0.4555, 0.3891], ["Si", "8f", 0.2256, 0.1593, 0.7533]], "relaxed_in": "r²SCAN", "starting_structure": "a guess, made by putting other elements into another crystal's structure, and relaxing or resizing it with learned potentials"}, "ground_state": {"method": "r²SCAN", "program": "our DFT code", "energy_above_hull_meV_per_atom": 50, "magnetic_order": "none"}, "run_times": {"this_property": ["Our DFT code, r²SCAN single point with density of states, 2 runs (24 atoms, 5×5×5 k-mesh, 900-point k-mesh for the density of states): 74 to 82 s each on 16 vCPUs (AMD EPYC).", "Of these, the runs added for the analysis of the shells (methods run: r²SCAN) used 20 vCPU-minutes.", "Of these, the runs added for the analysis of the band edges (methods run: r²SCAN) used 22 vCPU-minutes.", "A calculation may also rest on runs that weren't added for it."]}}